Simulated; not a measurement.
{"material": "I4/mmm Ba₂ZrS₄(110) on P6₃/mmc MoSe₂(0001)", "family": "junctions of semiconductors and insulators", "design": {"substrate": "MoSe2", "film": "Ba2ZrS4", "fit": 1}, "method": "One abrupt interface between two stoichiometric slabs in vacuum, at 0 K, with the film strained to the substrate. Indices are on the axes of each space group's standard setting. Each crystal was relaxed beforehand in r²SCAN+rVV10 in VASP. The learned potential PET-MAD ranked its faces and endings, and with D3 chose the arrangement, and but for magnetic metals and some other magnets set the film's thinning and inner displacements and each slab's far face, which DFT holds as they are. r²SCAN+rVV10 in our DFT code (PAW, 480 eV, dipole correction) relaxed up to 6 Å on each side of the interface, and the same atoms of each slab alone, for up to three pairs of endings. The values are those of the pair with the highest work of separation less the cost of its two cuts, which is the potential's less what the bare slabs gain in DFT. Band edges are those of the unstrained bulk crystals in HSE06, plus any spin–orbit shift from r²SCAN in VASP, lined up by the atoms' potentials in each slab's middle, and followed to the interface along any field there.", "check_against_measurements": {"summary": "The valence offsets were compared with published measurements on 103 pairs, whatever face was measured, and the conduction offsets on 40, many of them derived from measured gaps. They were 0.91 and 0.93 eV off (root mean square). Half of the valence offsets were within 0.38 eV, but 19 missed by over 1 eV, and the worst by 3.9 eV. Sorted afterwards, those with a face that is said to be made neutral by a partly filled plane, or with a warning of a field, did no better than predicting no change, and those with a gap of over 6 eV were about 1.2 eV off. The work and the dipole are unchecked. About a fifth of the library was added after this comparison: most of its magnets, ordered alloys and semimetals, every crystal of over 24 atoms, and those with Pr, Nd or a noble gas.", "properties": {"valence offset": {"bar": "missed, with a mean error in a change of 0.92 eV, against a bar of 0.35 and 1.76 for predicting no change", "least_change_taken_as_resolved": "0.95 eV"}, "conduction offset": {"bar": "missed, with a mean error in a change of 0.70 eV, against a bar of 0.35 and 1.42 for predicting no change", "least_change_taken_as_resolved": "0.95 eV"}}}, "known_limit": "Our DFT code often warns that a k-mesh, which is shifted off Γ, lacks the crystal's symmetry. For 107 bulk crystals with that warning, the HSE06 gaps were within 0.1 eV of VASP's. Its effect on the slabs is untested.", "warnings": ["Nothing tests how far the two crystals would react in time, or whether this interface could be grown. Other faces, endings or oxygen contents can give very different values."], "caution": "Some of these results are doubtful; see the notes after them.", "substrate": {"formula": "MoSe2", "space_group": "P6_3/mmc", "lattice_lengths_A": [3.31, 3.31, 13.126], "face": "(0001)", "cells_in_the_ending": 1, "outer_planes_before_relaxing": "Se, Mo at 1.7 Å", "on_the_relaxed_bare_face": "each element's outermost atom lies at a depth of 0.0 Å for Se and 1.7 Å for Mo", "hse06_gap_eV": 1.4, "r2scan_rvv10_gap_without_spin_orbit_coupling_eV": 1.0, "spin_orbit_coupling_included": true, "bare_ionisation_energy_eV": 5.4, "bare_electron_affinity_eV": 4.0}, "film": {"formula": "Ba2ZrS4", "space_group": "I4/mmm", "lattice_lengths_A": [4.958, 4.958, 15.764], "face": "(110)", "cells_in_the_ending": 1, "outer_planes_before_relaxing": "S, Ba₂ZrS₂ at 1.8 Å (the cut goes through a plane of S₂, and leaves it partly filled, with S)", "on_the_relaxed_bare_face": "each element's outermost atom lies at a depth of 0.0 Å for S, 1.4 Å for Zr and 1.7 Å for Ba", "note": "The lattice lengths are the unstrained crystal's, and the bare levels the strained film's.", "hse06_gap_eV": 1.36, "r2scan_rvv10_gap_without_spin_orbit_coupling_eV": 0.9, "spin_orbit_coupling_included": true, "bare_ionisation_energy_eV": 6.13, "bare_electron_affinity_eV": 4.77}, "fit": "2 cells of Ba₂ZrS₄(110) on 12 of MoSe₂(0001), with [1-11] along [5-4-10], in 113.9 Å² and 242 atoms; the film is strained by +3.3% and −0.3% in the plane and −1.3% along its normal", "values": {"valence_offset_eV": -0.76, "conduction_offset_eV": -0.8, "work_of_separation_J_per_m2": 0.23, "shortest_distance_across_A": 3.13, "interface_dipole_eV": -0.03, "alignment": "staggered (type II), with the lower conduction edge in Ba₂ZrS₄ and the higher valence edge in MoSe₂"}, "standard_errors": {}, "definitions": {"valence_offset_eV": "The film's valence edge less the substrate's.", "conduction_offset_eV": "The film's conduction edge less the substrate's.", "work_of_separation_J_per_m2": "The energy to part the interface into two relaxed slabs, with the film still strained.", "shortest_distance_across_A": "The shortest distance between an atom of the substrate and one of the film.", "interface_dipole_eV": "How far joining raises the film's levels against the substrate's, from where a common vacuum level puts them."}, "search": ["the learned potential PET-MAD, with D3's dispersion, relaxed 32 placings, and has a work of separation of 0.25 J/m² for this one", "MoSe₂ ends, before relaxing and in one cell of its face, in Se, Mo at 1.7 Å", "Ba₂ZrS₄ ends, before relaxing and in one cell of its face, in S, Ba₂ZrS₂ at 1.8 Å (the cut goes through a plane of S₂, and leaves it partly filled, with S)"], "other_endings": [], "bonding": "shortest distance across 3.13 Å (S–Se, the film's atom first); contacts within 1.17 times their covalent radii and 0.7 Å of both atoms' shortest: none", "structure": {"cell_A": [[-1.655, 8.6, 0.0], [-13.24, 0.0, 0.0], [0.0, 0.0, 64.0]], "symbols": "Se Mo Se Se Mo Se Se Mo Se Se Mo Se Se Mo Se Se Mo Se Se Mo Se Se Mo Se Se Mo Se Se Mo Se Se Mo Se Se Mo Se Se Mo Se Se Mo Se Se Mo Se Se Mo Se Se Mo Se Se Mo Se Se Mo Se Se Mo Se Se Mo Se Se Mo Se Se Mo Se Se Mo Se Se Mo Se Se Mo Se Se Mo Se Se Mo Se Se Mo Se Se Mo Se Se Mo Se Se Mo Se Se Mo Se Se Mo Se Se Mo Se Se Mo Se Se Mo Se Se Mo Se Se Mo Se Se Mo Se Se Mo Se Se Mo Se Se Mo Se Se Mo Se Se Mo Se Se Mo Se Se Mo Se Se Mo Se S Ba Ba Zr S S S S Ba Ba Zr S S S S Ba Ba Zr S S S S Ba Ba Zr S S S S Ba Ba Zr S S S S Ba Ba Zr S S S S Ba Ba Zr S S S S Ba Ba Zr S S S S Ba Ba Zr S S S S Ba Ba Zr S S S S Ba Ba Zr S S S S Ba Ba Zr S S S S Ba Ba Zr S S S S Ba Ba Zr S S S", "substrate_atoms": 144, "positions_from_the_learned_potential_A": [[-8.27, 0.96, 7.36], [-9.93, 1.91, 9.02], [-8.27, 0.95, 10.66], [-9.93, 1.91, 13.95], [-8.27, 0.96, 15.61], [-9.93, 1.91, 17.27], [-8.27, 0.96, 20.51], [-9.93, 1.91, 22.17], [-8.27, 0.96, 23.83], [-9.91, 1.93, 27.12], [-8.24, 0.96, 28.74], [-9.87, 1.91, 30.39], [-9.93, 3.82, 7.36], [-11.58, 4.78, 9.02], [-9.93, 3.82, 10.66], [-11.58, 4.78, 13.95], [-9.93, 3.82, 15.61], [-11.58, 4.78, 17.27], [-9.93, 3.82, 20.51], [-11.58, 4.78, 22.17], [-9.93, 3.82, 23.83], [-11.57, 4.78, 27.13], [-9.9, 3.84, 28.78], [-11.55, 4.81, 30.42], [-11.58, 6.69, 7.36], [-13.24, 7.64, 9.02], [-11.58, 6.69, 10.66], [-13.24, 7.64, 13.95], [-11.58, 6.69, 15.61], [-13.24, 7.64, 17.27], [-11.58, 6.69, 20.51], [-13.24, 7.64, 22.17], [-11.58, 6.69, 23.83], [-13.22, 7.67, 27.11], [-11.56, 6.71, 28.76], [-13.2, 7.66, 30.43], [-4.96, 0.96, 7.36], [-6.62, 1.91, 9.02], [-4.96, 0.95, 10.66], [-6.62, 1.91, 13.95], [-4.96, 0.96, 15.61], [-6.62, 1.91, 17.27], [-4.96, 0.96, 20.51], [-6.62, 1.91, 22.17], [-4.96, 0.96, 23.83], [-6.59, 1.94, 27.1], [-4.95, 0.98, 28.75], [-6.6, 1.92, 30.42], [-6.62, 3.82, 7.36], [-8.27, 4.78, 9.02], [-6.62, 3.82, 10.66], [-8.27, 4.78, 13.95], [-6.62, 3.82, 15.61], [-8.27, 4.78, 17.27], [-6.62, 3.82, 20.51], [-8.27, 4.78, 22.17], [-6.62, 3.82, 23.83], [-8.25, 4.78, 27.11], [-6.59, 3.84, 28.77], [-8.24, 4.81, 30.43], [-8.27, 6.69, 7.36], [-9.93, 7.64, 9.02], [-8.27, 6.69, 10.66], [-9.93, 7.64, 13.95], [-8.27, 6.69, 15.61], [-9.93, 7.64, 17.27], [-8.27, 6.69, 20.51], [-9.93, 7.64, 22.17], [-8.27, 6.69, 23.83], [-9.91, 7.65, 27.09], [-8.26, 6.7, 28.75], [-9.91, 7.66, 30.41], [-1.65, 0.96, 7.36], [-3.31, 1.91, 9.02], [-1.65, 0.95, 10.66], [-3.31, 1.91, 13.95], [-1.66, 0.96, 15.61], [-3.31, 1.91, 17.27], [-1.66, 0.96, 20.51], [-3.31, 1.91, 22.17], [-1.66, 0.96, 23.83], [-3.27, 1.94, 27.12], [-1.63, 0.97, 28.78], [-3.3, 1.92, 30.43], [-3.31, 3.82, 7.36], [-4.96, 4.78, 9.02], [-3.31, 3.82, 10.66], [-4.96, 4.78, 13.95], [-3.31, 3.82, 15.61], [-4.96, 4.78, 17.27], [-3.31, 3.82, 20.51], [-4.96, 4.78, 22.17], [-3.31, 3.82, 23.83], [-4.93, 4.8, 27.13], [-3.29, 3.84, 28.79], [-4.95, 4.8, 30.42], [-4.96, 6.69, 7.36], [-6.62, 7.64, 9.02], [-4.96, 6.69, 10.66], [-6.62, 7.64, 13.95], [-4.96, 6.69, 15.61], [-6.62, 7.64, 17.27], [-4.96, 6.69, 20.51], [-6.62, 7.64, 22.17], [-4.96, 6.69, 23.83], [-6.59, 7.66, 27.11], [-4.94, 6.71, 28.77], [-6.62, 7.67, 30.37], [-11.58, 0.96, 7.36], [-13.24, 1.91, 9.02], [-11.58, 0.95, 10.66], [-13.24, 1.91, 13.95], [-11.58, 0.96, 15.61], [-13.24, 1.91, 17.27], [-11.58, 0.96, 20.51], [-13.24, 1.91, 22.17], [-11.58, 0.96, 23.83], [-13.22, 1.94, 27.14], [-11.56, 0.97, 28.78], [-13.22, 1.91, 30.44], [-13.24, 3.82, 7.36], [-1.65, 4.78, 9.02], [-13.24, 3.82, 10.66], [-1.66, 4.78, 13.95], [-13.24, 3.82, 15.61], [-1.66, 4.78, 17.27], [-13.24, 3.82, 20.51], [-1.66, 4.78, 22.17], [-13.24, 3.82, 23.83], [-1.63, 4.79, 27.14], [-13.22, 3.84, 28.8], [-1.64, 4.81, 30.45], [-1.65, 6.69, 7.36], [-3.31, 7.64, 9.02], [-1.65, 6.69, 10.66], [-3.31, 7.64, 13.95], [-1.66, 6.69, 15.61], [-3.31, 7.64, 17.27], [-1.66, 6.69, 20.51], [-3.31, 7.64, 22.17], [-1.66, 6.69, 23.83], [-3.28, 7.67, 27.12], [-1.62, 6.71, 28.78], [-3.28, 7.66, 30.43], [-11.17, 2.72, 56.64], [-8.75, 1.6, 54.89], [-11.44, 5.4, 54.9], [-6.88, 5.89, 55.18], [-8.75, 7.58, 55.04], [-13.27, 7.9, 55.08], [-8.71, 4.51, 53.62], [-11.59, 2.38, 53.19], [-13.33, 8.17, 51.63], [-8.47, 7.48, 51.62], [-9.95, 3.61, 51.7], [-11.52, 5.67, 51.66], [-8.47, 1.48, 51.64], [-11.44, 2.5, 49.95], [-8.55, 4.66, 49.95], [-8.7, 1.76, 48.22], [-11.3, 5.4, 48.22], [-7.1, 5.73, 48.22], [-8.62, 7.82, 48.22], [-13.04, 7.94, 48.22], [-8.55, 4.65, 46.48], [-11.45, 2.51, 46.49], [-13.25, 8.21, 44.75], [-8.4, 7.55, 44.75], [-10.0, 3.58, 44.75], [-11.52, 5.67, 44.76], [-8.48, 1.49, 44.75], [-11.44, 2.5, 43.02], [-8.55, 4.66, 43.02], [-8.7, 1.76, 41.29], [-11.3, 5.4, 41.29], [-7.1, 5.73, 41.29], [-8.62, 7.82, 41.29], [-13.04, 7.94, 41.29], [-8.55, 4.65, 39.56], [-11.45, 2.51, 39.56], [-13.32, 8.2, 37.87], [-8.46, 7.49, 37.88], [-9.97, 3.62, 37.79], [-11.45, 5.74, 37.84], [-8.49, 1.49, 37.83], [-11.67, 2.43, 36.34], [-8.69, 4.51, 35.89], [-8.69, 1.64, 34.54], [-11.3, 5.58, 34.56], [-6.86, 5.84, 34.34], [-8.68, 7.6, 34.37], [-13.24, 7.98, 34.35], [-11.14, 2.9, 33.05], [-5.37, 7.02, 56.64], [-2.96, 5.9, 54.89], [-3.99, 1.1, 54.9], [-12.68, 1.59, 55.18], [-1.3, 3.28, 55.04], [-5.82, 3.6, 55.08], [-1.26, 0.21, 53.62], [-5.8, 6.68, 53.19], [-5.88, 3.87, 51.63], [-1.02, 3.18, 51.62], [-4.16, 7.91, 51.7], [-4.07, 1.37, 51.66], [-2.68, 5.78, 51.64], [-5.65, 6.8, 49.95], [-1.1, 0.36, 49.95], [-2.91, 6.06, 48.22], [-3.85, 1.1, 48.22], [-12.89, 1.43, 48.22], [-1.17, 3.52, 48.22], [-5.59, 3.64, 48.22], [-1.1, 0.35, 46.48], [-5.65, 6.81, 46.49], [-5.8, 3.91, 44.75], [-0.95, 3.25, 44.75], [-4.2, 7.88, 44.75], [-4.07, 1.37, 44.76], [-2.69, 5.79, 44.75], [-5.65, 6.8, 43.02], [-1.1, 0.36, 43.02], [-2.91, 6.06, 41.29], [-3.85, 1.1, 41.29], [-12.89, 1.43, 41.29], [-1.17, 3.52, 41.29], [-5.59, 3.64, 41.29], [-1.1, 0.35, 39.56], [-5.65, 6.81, 39.56], [-5.92, 3.81, 37.89], [-1.08, 3.14, 37.9], [-4.16, 7.88, 37.79], [-4.07, 1.35, 37.82], [-2.62, 5.8, 37.87], [-5.78, 6.57, 36.36], [-1.24, 0.22, 35.9], [-2.8, 5.95, 34.59], [-3.96, 1.13, 34.52], [-12.71, 1.64, 34.32], [-1.41, 3.22, 34.34], [-5.91, 3.52, 34.28], [-5.22, 7.0, 33.06]], "relaxed_positions_A": [[-8.27, 0.96, 7.36], [-9.93, 1.91, 9.02], [-8.27, 0.95, 10.66], [-9.93, 1.91, 13.95], [-8.27, 0.96, 15.61], [-9.93, 1.91, 17.27], [-8.27, 0.96, 20.51], [-9.93, 1.91, 22.17], [-8.27, 0.96, 23.83], [-9.92, 1.93, 27.08], [-8.24, 0.96, 28.7], [-9.87, 1.9, 30.37], [-9.93, 3.82, 7.36], [-11.58, 4.78, 9.02], [-9.93, 3.82, 10.66], [-11.58, 4.78, 13.95], [-9.93, 3.82, 15.61], [-11.58, 4.78, 17.27], [-9.93, 3.82, 20.51], [-11.58, 4.78, 22.17], [-9.93, 3.82, 23.83], [-11.57, 4.78, 27.1], [-9.91, 3.83, 28.75], [-11.56, 4.82, 30.4], [-11.58, 6.69, 7.36], [-13.24, 7.64, 9.02], [-11.58, 6.69, 10.66], [-13.24, 7.64, 13.95], [-11.58, 6.69, 15.61], [-13.24, 7.64, 17.27], [-11.58, 6.69, 20.51], [-13.24, 7.64, 22.17], [-11.58, 6.69, 23.83], [-13.23, 7.67, 27.08], [-11.57, 6.71, 28.72], [-13.21, 7.66, 30.4], [-4.96, 0.96, 7.36], [-6.62, 1.91, 9.02], [-4.96, 0.95, 10.66], [-6.62, 1.91, 13.95], [-4.96, 0.96, 15.61], [-6.62, 1.91, 17.27], [-4.96, 0.96, 20.51], [-6.62, 1.91, 22.17], [-4.96, 0.96, 23.83], [-6.59, 1.94, 27.07], [-4.95, 0.98, 28.72], [-6.6, 1.92, 30.39], [-6.62, 3.82, 7.36], [-8.27, 4.78, 9.02], [-6.62, 3.82, 10.66], [-8.27, 4.78, 13.95], [-6.62, 3.82, 15.61], [-8.27, 4.78, 17.27], [-6.62, 3.82, 20.51], [-8.27, 4.78, 22.17], [-6.62, 3.82, 23.83], [-8.26, 4.78, 27.09], [-6.6, 3.84, 28.75], [-8.25, 4.8, 30.41], [-8.27, 6.69, 7.36], [-9.93, 7.64, 9.02], [-8.27, 6.69, 10.66], [-9.93, 7.64, 13.95], [-8.27, 6.69, 15.61], [-9.93, 7.64, 17.27], [-8.27, 6.69, 20.51], [-9.93, 7.64, 22.17], [-8.27, 6.69, 23.83], [-9.91, 7.65, 27.06], [-8.26, 6.7, 28.72], [-9.91, 7.66, 30.38], [-1.65, 0.96, 7.36], [-3.31, 1.91, 9.02], [-1.65, 0.95, 10.66], [-3.31, 1.91, 13.95], [-1.66, 0.96, 15.61], [-3.31, 1.91, 17.27], [-1.66, 0.96, 20.51], [-3.31, 1.91, 22.17], [-1.66, 0.96, 23.83], [-3.28, 1.94, 27.09], [-1.64, 0.97, 28.75], [-3.3, 1.92, 30.41], [-3.31, 3.82, 7.36], [-4.96, 4.78, 9.02], [-3.31, 3.82, 10.66], [-4.96, 4.78, 13.95], [-3.31, 3.82, 15.61], [-4.96, 4.78, 17.27], [-3.31, 3.82, 20.51], [-4.96, 4.78, 22.17], [-3.31, 3.82, 23.83], [-4.94, 4.8, 27.09], [-3.29, 3.84, 28.76], [-4.95, 4.8, 30.41], [-4.96, 6.69, 7.36], [-6.62, 7.64, 9.02], [-4.96, 6.69, 10.66], [-6.62, 7.64, 13.95], [-4.96, 6.69, 15.61], [-6.62, 7.64, 17.27], [-4.96, 6.69, 20.51], [-6.62, 7.64, 22.17], [-4.96, 6.69, 23.83], [-6.6, 7.66, 27.07], [-4.95, 6.71, 28.75], [-6.63, 7.68, 30.36], [-11.58, 0.96, 7.36], [-13.24, 1.91, 9.02], [-11.58, 0.95, 10.66], [-13.24, 1.91, 13.95], [-11.58, 0.96, 15.61], [-13.24, 1.91, 17.27], [-11.58, 0.96, 20.51], [-13.24, 1.91, 22.17], [-11.58, 0.96, 23.83], [-13.22, 1.93, 27.1], [-11.56, 0.97, 28.75], [-13.23, 1.91, 30.42], [-13.24, 3.82, 7.36], [-1.65, 4.78, 9.02], [-13.24, 3.82, 10.66], [-1.66, 4.78, 13.95], [-13.24, 3.82, 15.61], [-1.66, 4.78, 17.27], [-13.24, 3.82, 20.51], [-1.66, 4.78, 22.17], [-13.24, 3.82, 23.83], [-1.63, 4.79, 27.1], [-13.22, 3.84, 28.77], [-1.64, 4.8, 30.42], [-1.65, 6.69, 7.36], [-3.31, 7.64, 9.02], [-1.65, 6.69, 10.66], [-3.31, 7.64, 13.95], [-1.66, 6.69, 15.61], [-3.31, 7.64, 17.27], [-1.66, 6.69, 20.51], [-3.31, 7.64, 22.17], [-1.66, 6.69, 23.83], [-3.29, 7.66, 27.09], [-1.63, 6.7, 28.75], [-3.28, 7.66, 30.4], [-11.18, 2.71, 56.65], [-8.76, 1.59, 54.9], [-11.45, 5.39, 54.91], [-6.89, 5.89, 55.19], [-8.76, 7.58, 55.06], [-13.28, 7.9, 55.09], [-8.72, 4.5, 53.63], [-11.6, 2.37, 53.21], [-13.34, 8.16, 51.64], [-8.48, 7.47, 51.63], [-9.96, 3.6, 51.71], [-11.53, 5.67, 51.67], [-8.48, 1.47, 51.65], [-11.45, 2.5, 49.96], [-8.56, 4.65, 49.96], [-8.71, 1.75, 48.23], [-11.31, 5.39, 48.23], [-7.11, 5.73, 48.23], [-8.63, 7.81, 48.23], [-13.04, 7.94, 48.23], [-8.56, 4.65, 46.5], [-11.45, 2.5, 46.5], [-13.26, 8.2, 44.76], [-8.41, 7.54, 44.76], [-10.0, 3.58, 44.76], [-11.53, 5.66, 44.77], [-8.49, 1.49, 44.76], [-11.45, 2.5, 43.03], [-8.56, 4.65, 43.03], [-8.71, 1.75, 41.3], [-11.31, 5.39, 41.3], [-7.11, 5.73, 41.3], [-8.63, 7.81, 41.3], [-13.04, 7.94, 41.3], [-8.56, 4.65, 39.57], [-11.45, 2.5, 39.57], [-13.32, 8.2, 37.87], [-8.46, 7.47, 37.88], [-9.98, 3.62, 37.8], [-11.48, 5.72, 37.86], [-8.49, 1.48, 37.84], [-11.66, 2.43, 36.34], [-8.69, 4.52, 35.92], [-8.67, 1.65, 34.56], [-11.3, 5.58, 34.58], [-6.85, 5.85, 34.34], [-8.69, 7.58, 34.4], [-13.26, 7.96, 34.38], [-11.12, 2.9, 33.06], [-5.38, 7.01, 56.65], [-2.97, 5.89, 54.9], [-4.0, 1.09, 54.91], [-12.68, 1.59, 55.19], [-1.31, 3.28, 55.06], [-5.83, 3.6, 55.09], [-1.27, 0.2, 53.63], [-5.81, 6.67, 53.21], [-5.89, 3.86, 51.64], [-1.03, 3.17, 51.63], [-4.17, 7.9, 51.71], [-4.08, 1.37, 51.67], [-2.69, 5.77, 51.65], [-5.66, 6.8, 49.96], [-1.11, 0.35, 49.96], [-2.92, 6.05, 48.23], [-3.86, 1.09, 48.23], [-12.9, 1.43, 48.23], [-1.18, 3.51, 48.23], [-5.6, 3.64, 48.23], [-1.11, 0.35, 46.5], [-5.66, 6.8, 46.5], [-5.81, 3.9, 44.76], [-0.96, 3.24, 44.76], [-4.21, 7.88, 44.76], [-4.08, 1.36, 44.77], [-2.7, 5.79, 44.76], [-5.66, 6.8, 43.03], [-1.11, 0.35, 43.03], [-2.92, 6.05, 41.3], [-3.86, 1.09, 41.3], [-12.9, 1.43, 41.3], [-1.18, 3.51, 41.3], [-5.6, 3.64, 41.3], [-1.11, 0.35, 39.57], [-5.66, 6.8, 39.57], [-5.93, 3.81, 37.89], [-1.08, 3.14, 37.89], [-4.16, 7.88, 37.8], [-4.09, 1.34, 37.84], [-2.63, 5.79, 37.88], [-5.78, 6.58, 36.36], [-1.25, 0.22, 35.92], [-2.78, 5.96, 34.6], [-3.96, 1.14, 34.54], [-12.7, 1.65, 34.32], [-1.41, 3.21, 34.39], [-5.93, 3.52, 34.32], [-5.21, 7.02, 33.07]], "largest_force_eV_per_A": 0.052}, "notes_on_the_results": {"warnings": ["Ba₂ZrS₄'s bare levels, and so the dipole, are those of its partly filled plane, and may be far from a real surface's. So may the line-up, where the crystals hardly bond."]}, "run_times": ["structure search with the learned potential PET-MAD and D3 (242 atoms): 252 s on 16 vCPUs (AMD EPYC).", "r²SCAN+rVV10 potentials and edges of a bulk crystal in our DFT code, 2 runs (6 to 7 atoms): 5 to 7 s each on 16 vCPUs (AMD EPYC).", "HSE06 band edges of a bulk crystal in our DFT code, 2 runs (6 to 7 atoms): 9 to 10 s each on 16 vCPUs (AMD EPYC).", "r²SCAN+rVV10 relaxation of a slab in our DFT code, 3 runs (98 to 242 atoms): 89 to 1,078 s each on 16 vCPUs (AMD EPYC, Intel Xeon).", "r²SCAN+rVV10 single point of a slab in our DFT code (242 atoms): 376 s on 60 vCPUs (AMD EPYC).", "r²SCAN+rVV10 single point of a slab in our DFT code, 2 runs (98 to 144 atoms): 101 to 230 s each on 16 vCPUs (AMD EPYC)."]}